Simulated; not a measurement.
{"material": "R3m RbIO₃(11-20) on P-4m2 InGaSb₂(100) [zincblende (110)]", "family": "junctions of semiconductors and insulators", "design": {"substrate": "InGaSb2", "film": "RbIO3", "fit": 1}, "method": "One abrupt interface between two stoichiometric slabs in vacuum, at 0 K, with the film strained to the substrate. Indices are on the axes of each space group's standard setting. Each crystal was relaxed beforehand in r²SCAN+rVV10 in VASP. The learned potential PET-MAD ranked its faces and endings, and with D3 chose the arrangement, and but for magnetic metals and some other magnets set the film's thinning and inner displacements and each slab's far face, which DFT holds as they are. r²SCAN+rVV10 in our DFT code (PAW, 480 eV, dipole correction) relaxed up to 6 Å on each side of the interface, and the same atoms of each slab alone, for up to three pairs of endings. The values are those of the pair with the highest work of separation less the cost of its two cuts, which is the potential's less what the bare slabs gain in DFT. Band edges are those of the unstrained bulk crystals in HSE06, plus any spin–orbit shift from r²SCAN in VASP, lined up by the atoms' potentials in each slab's middle, and followed to the interface along any field there.", "check_against_measurements": {"summary": "The valence offsets were compared with published measurements on 103 pairs, whatever face was measured, and the conduction offsets on 40, many of them derived from measured gaps. They were 0.91 and 0.93 eV off (root mean square). Half of the valence offsets were within 0.38 eV, but 19 missed by over 1 eV, and the worst by 3.9 eV. Sorted afterwards, those with a face that is said to be made neutral by a partly filled plane, or with a warning of a field, did no better than predicting no change, and those with a gap of over 6 eV were about 1.2 eV off. The work and the dipole are unchecked. About a fifth of the library was added after this comparison: most of its magnets, ordered alloys and semimetals, every crystal of over 24 atoms, and those with Pr, Nd or a noble gas.", "properties": {"valence offset": {"bar": "missed, with a mean error in a change of 0.92 eV, against a bar of 0.35 and 1.76 for predicting no change", "least_change_taken_as_resolved": "0.95 eV"}, "conduction offset": {"bar": "missed, with a mean error in a change of 0.70 eV, against a bar of 0.35 and 1.42 for predicting no change", "least_change_taken_as_resolved": "0.95 eV"}}}, "warnings": ["Under this face, InGaSb₂'s ordered cell has planes with unlike shares of In and Ga, where a random alloy's are alike. So its bare levels and the values belong to this ordering and ending, and needn't be the alloy's.", "InGaSb₂ is a small ordered cell, which stands for a crystal whose mixed atoms are usually disordered. Its gap and band edges may differ from a random one's by a few tenths of an eV.", "Nothing tests how far the two crystals would react in time, or whether this interface could be grown. Other faces, endings or oxygen contents can give very different values."], "caution": "Some of these results are doubtful; see the notes after them.", "substrate": {"formula": "InGaSb2", "space_group": "P-4m2", "lattice_lengths_A": [4.445, 4.445, 6.388], "face": "(100)", "cells_in_the_ending": 1, "outer_planes_before_relaxing": "InSb, GaSb at 2.2 Å", "on_the_relaxed_bare_face": "each element's outermost atom lies at a depth of 0.0 Å for Sb, 0.7 Å for In and 2.4 Å for Ga", "hse06_gap_eV": 0.11, "r2scan_rvv10_gap_without_spin_orbit_coupling_eV": 0.06, "spin_orbit_coupling_included": true, "bare_ionisation_energy_eV": 4.44, "bare_electron_affinity_eV": 4.33}, "film": {"formula": "RbIO3", "space_group": "R3m", "lattice_lengths_A": [6.315, 6.315, 7.751], "face": "(11-20)", "cells_in_the_ending": 1, "outer_planes_before_relaxing": "O, RbIO at 1.4 Å, O at 2.8 Å", "on_the_relaxed_bare_face": "each element's outermost atom lies at a depth of 0.0 Å for O, 1.0 Å for I and 1.1 Å for Rb", "note": "The lattice lengths are the unstrained crystal's, and the bare levels the strained film's.", "hse06_gap_eV": 3.59, "r2scan_rvv10_gap_without_spin_orbit_coupling_eV": 3.05, "spin_orbit_coupling_included": true, "bare_ionisation_energy_eV": 6.59, "bare_electron_affinity_eV": 3.0}, "fit": "1 cell of RbIO₃(11-20) on 1 of InGaSb₂(100), with [1-10-1] along [010], in 28.4 Å² and 50 atoms; the film is strained by +1.0% and −0.5% in the plane and −0.8% along its normal", "values": {"valence_offset_eV": -3.55, "conduction_offset_eV": -0.07, "work_of_separation_J_per_m2": 0.5, "shortest_distance_across_A": 2.33, "interface_dipole_eV": -1.41, "alignment": "between types I and II, as the two conduction edges are nearly level"}, "standard_errors": {"work_of_separation_J_per_m2": 0.01, "interface_dipole_eV": 0.08, "shortest_distance_across_A": 0.1}, "definitions": {"valence_offset_eV": "The film's valence edge less the substrate's.", "conduction_offset_eV": "The film's conduction edge less the substrate's.", "work_of_separation_J_per_m2": "The energy to part the interface into two relaxed slabs, with the film still strained.", "shortest_distance_across_A": "The shortest distance between an atom of the substrate and one of the film.", "interface_dipole_eV": "How far joining raises the film's levels against the substrate's, from where a common vacuum level puts them.", "standard_errors": "Rough allowances for tied endings, a field in a slab, charge in r²SCAN's bands or a semimetal's gap on the k-mesh. They aren't statistical, and leave out the method's own error."}, "search": ["the learned potential PET-MAD, with D3's dispersion, relaxed 32 placings of 2 pairs of endings, and has a work of separation of 0.61 J/m² for this one", "InGaSb₂ ends, before relaxing and in one cell of its face, in InSb, GaSb at 2.2 Å", "RbIO₃ ends, before relaxing and in one cell of its face, in O, RbIO at 1.4 Å, O at 2.8 Å", "InGaSb₂'s indices are on its ordered cell's axes, and its (100) is the (110) face of its parent zincblende"], "other_endings": ["in the same DFT with InGaSb₂ ending in GaSb, InSb at 2.2 Å, which ranks 0.02 J/m² behind: valence offset −3.55 eV, conduction offset −0.08 eV, dipole −1.56 eV and work of separation 0.49 J/m², with a bare ionisation energy of 4.59 eV for InGaSb₂ and O–Ga nearest across (its joined cell's furthest atom, of O, moved 0.42 Å)", "another pair of endings ties with the first, in this ranking or in the potential's alone, so its values could have come first"], "bonding": "shortest distance across 2.33 Å (O–In, the film's atom first); contacts within 1.17 times their covalent radii and 0.7 Å of both atoms' shortest: O–In 3.5 per nm² at 2.33 Å, Rb–Sb 3.5 per nm² at 3.47 Å", "structure": {"cell_A": [[4.445, 0.0, 0.0], [0.0, 6.388, 0.0], [0.0, 0.0, 53.76]], "symbols": "Ga Sb In Sb Ga Sb In Sb Ga Sb In Sb Ga Sb In Sb Ga Sb In Sb O Rb I O O O Rb I O O O Rb I O O O Rb I O O O Rb I O O O Rb I O O", "substrate_atoms": 20, "positions_from_the_learned_potential_A": [[2.22, 2.76, 7.6], [4.44, 1.56, 6.74], [0.0, 0.08, 9.17], [2.22, 4.74, 9.33], [2.22, 3.19, 11.5], [0.0, 1.71, 11.5], [0.0, 0.0, 13.72], [2.22, 4.68, 13.72], [2.22, 3.19, 15.95], [0.0, 1.71, 15.95], [0.0, 0.0, 18.17], [2.22, 4.68, 18.17], [2.22, 3.19, 20.39], [0.0, 1.71, 20.39], [4.44, 0.03, 22.66], [2.22, 4.69, 22.58], [2.22, 3.26, 24.83], [0.0, 1.75, 24.86], [4.44, 6.18, 26.89], [2.23, 4.5, 27.12], [4.33, 3.54, 47.02], [2.1, 2.02, 45.85], [4.39, 5.01, 45.97], [1.74, 5.38, 45.93], [4.18, 4.21, 44.34], [4.23, 0.92, 44.22], [2.04, 5.34, 42.74], [4.36, 2.03, 42.77], [1.73, 2.27, 42.77], [4.23, 0.8, 41.41], [4.23, 3.99, 40.92], [2.06, 2.16, 39.61], [4.32, 5.26, 39.6], [1.66, 5.59, 39.61], [4.23, 4.0, 38.28], [4.23, 0.79, 37.79], [2.06, 5.35, 36.47], [4.32, 2.07, 36.47], [1.66, 2.4, 36.48], [4.23, 0.8, 35.14], [4.23, 3.99, 34.66], [2.05, 2.18, 33.37], [4.36, 5.26, 33.35], [1.74, 5.5, 33.34], [4.24, 4.19, 31.85], [4.13, 1.09, 31.59], [2.11, 5.54, 30.43], [4.43, 2.11, 30.1], [1.79, 2.3, 30.28], [4.38, 0.67, 28.92]], "relaxed_positions_A": [[2.22, 2.76, 7.6], [4.44, 1.56, 6.74], [0.0, 0.08, 9.17], [2.22, 4.74, 9.33], [2.22, 3.19, 11.5], [0.0, 1.71, 11.5], [0.0, 0.0, 13.72], [2.22, 4.68, 13.72], [2.22, 3.19, 15.95], [0.0, 1.71, 15.95], [0.0, 0.0, 18.17], [2.22, 4.68, 18.17], [2.22, 3.19, 20.39], [0.0, 1.71, 20.39], [4.44, 0.01, 22.63], [2.22, 4.69, 22.59], [2.22, 3.22, 24.81], [-0.0, 1.72, 24.86], [4.44, 6.12, 26.82], [2.22, 4.43, 27.14], [4.31, 3.67, 47.08], [2.09, 2.16, 45.91], [4.37, 5.15, 46.03], [1.73, 5.51, 45.99], [4.16, 4.34, 44.4], [4.21, 1.06, 44.28], [2.03, 5.47, 42.8], [4.34, 2.17, 42.82], [1.72, 2.41, 42.83], [4.22, 0.94, 41.47], [4.21, 4.12, 40.98], [2.05, 2.29, 39.67], [4.31, 5.39, 39.66], [1.64, 5.72, 39.67], [4.22, 4.13, 38.34], [4.21, 0.93, 37.85], [2.05, 5.49, 36.53], [4.31, 2.2, 36.53], [1.64, 2.53, 36.54], [4.22, 0.94, 35.2], [4.21, 4.12, 34.72], [2.05, 2.25, 33.36], [4.36, 5.34, 33.38], [1.72, 5.59, 33.41], [4.25, 4.23, 31.95], [4.14, 1.11, 31.62], [2.12, 5.51, 30.43], [4.45, 2.06, 30.1], [1.78, 2.28, 30.34], [4.4, 0.64, 28.97]], "largest_force_eV_per_A": 0.07}, "notes_on_the_results": {"warnings": ["r²SCAN inverts InGaSb₂'s bands, at least with spin–orbit coupling, so its shifts are those of its p and s levels at Γ, which were told apart once beforehand. Its edges are less sure for that."]}, "run_times": ["structure search with the learned potential PET-MAD and D3 (50 atoms): 116 s on 16 vCPUs (AMD EPYC).", "r²SCAN+rVV10 potentials and edges of a bulk crystal in our DFT code, 2 runs (4 to 5 atoms): 4 to 5 s each on 16 vCPUs (AMD EPYC).", "HSE06 band edges of a bulk crystal in our DFT code, 2 runs (4 to 5 atoms): 6 to 7 s each on 16 vCPUs (AMD EPYC).", "r²SCAN+rVV10 relaxation of a slab in our DFT code, 5 runs (20 to 50 atoms): 52 to 170 s each on 16 vCPUs (Intel Xeon).", "r²SCAN+rVV10 single point of a slab in our DFT code, 5 runs (20 to 50 atoms): 13 to 100 s each on 16 vCPUs (AMD EPYC, Intel Xeon)."]}